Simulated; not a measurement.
{"material": "Fm-3m Ir(100) on P-4m2 AlInAs₂(001) [zincblende (100)]", "family": "metals on semiconductors and insulators", "design": {"substrate": "AlInAs2", "film": "Ir", "fit": 1}, "method": "One abrupt interface between two stoichiometric slabs in vacuum, at 0 K, with the film strained to the substrate. Indices are on the axes of each space group's standard setting. Each crystal was relaxed beforehand in r²SCAN+rVV10 in VASP. The learned potential PET-MAD ranked its faces and endings, and with D3 chose the arrangement, and but for magnetic metals and some other magnets set the film's thinning and inner displacements and each slab's far face, which DFT holds as they are. r²SCAN+rVV10 in our DFT code (PAW, 480 eV, dipole correction) relaxed up to 6 Å on each side of the interface, and the same atoms of each slab alone, for up to three pairs of endings. The values are those of the pair with the highest work of separation less the cost of its two cuts, which is the potential's less what the bare slabs gain in DFT. Band edges are those of the unstrained bulk crystals in HSE06, plus any spin–orbit shift from r²SCAN in VASP, lined up by the atoms' potentials in each slab's middle, and followed to the interface along any field there.", "check_against_measurements": {"summary": "The barriers were compared with published measurements on 249 pairs, whatever face was measured and with a pair's two barriers related by its measured gap, and were 0.45 eV off for electrons and 0.53 for holes (root mean square), with the largest misses on wide gaps. Their differences between two substrates under one metal beat predicting none, though for electrons only narrowly without the gaps of over 5 eV, but those between two metals on one substrate didn't: they were 0.44 eV off against 0.38, though 70% of those measured at 0.2 eV or more had the right sign. The works were compared with those of 62 pairs, mostly from liquid drops on ceramics or glass and then raised by 28% (the median by which the solid metals' calculated surface energies exceed their liquids' measured surface tensions), and were 0.76 J/m² too high on average, most of all on nitrides, SiC and diamond, and their differences were worse than predicting none (1.04 against 0.54 J/m²). The dipole is unchecked. Where two metals' barriers were calculated to differ by 0.65 eV or more, the measured difference was typically a third of that, so a ranking of metals is the calculation's, and may not hold in real contacts. The 25 electron barriers that were calculated at 0.6 eV or less, with 1.5 eV or more for holes, were 0.5 eV too low on average. About a fifth of the library was added after this comparison: most of its magnets, ordered alloys and semimetals, every crystal of over 24 atoms, and those with Pr, Nd or a noble gas. Eleven electron barriers with those metals, seven of them Cr's, were then 0.77 eV off, or 0.43 without Cr on BN, which was 2.2 eV too low. Three more were stopped unfinished.", "properties": {"electron barrier": {"bar": "missed, with an error in a change of substrate of 0.63 eV, against a bar of 0.40 and 1.31 for predicting no change", "least_change_taken_as_resolved": "0.65 eV"}, "hole barrier": {"bar": "missed, with an error in a change of substrate of 0.80 eV, against a bar of 0.40 and 1.71 for predicting no change", "least_change_taken_as_resolved": "0.8 eV"}}, "failed": {"a barrier's change between two metals on one substrate": "an error of 0.44 eV, against a bar of 0.40 and 0.38 for predicting no change", "work of separation": "an error in a change of 1.04 J/m², against a bar of 0.45 and 0.54 for predicting no change"}}, "warnings": ["Under this face, AlInAs₂'s ordered cell has planes with unlike shares of In and Al, where a random alloy's are alike. So its bare levels and the values belong to this ordering and ending, and needn't be the alloy's.", "AlInAs₂ is a small ordered cell, which stands for a crystal whose mixed atoms are usually disordered. Its gap and band edges may differ from a random one's by a few tenths of an eV.", "Nothing tests how far the two crystals would react in time, or whether this interface could be grown. Other faces, endings or oxygen contents can give very different values."], "caution": "Some of these results are doubtful; see the notes after them.", "substrate": {"formula": "AlInAs2", "space_group": "P-4m2", "lattice_lengths_A": [4.14, 4.14, 5.898], "face": "(001)", "cells_in_the_ending": 2, "outer_planes_before_relaxing": "In, As₂ at 1.6 Å, Al₂ at 2.9 Å", "on_the_relaxed_bare_face": "each element's outermost atom lies at a depth of 0.0 Å for In, 0.3 Å for As and 1.7 Å for Al", "hse06_gap_eV": 1.4, "r2scan_rvv10_gap_without_spin_orbit_coupling_eV": 1.22, "spin_orbit_coupling_included": true, "bare_ionisation_energy_eV": 4.91, "bare_electron_affinity_eV": 3.51}, "film": {"formula": "Ir", "space_group": "Fm-3m", "lattice_lengths_A": [3.833, 3.833, 3.833], "face": "(100)", "cells_in_the_ending": 1, "outer_planes_before_relaxing": "Ir, Ir at 1.9 Å", "note": "The lattice lengths are the unstrained crystal's, and the bare levels the strained film's.", "bare_work_function_eV": 5.78}, "fit": "5 cells of Ir(100) on 2 of AlInAs₂(001), with [031] along [110], in 34.3 Å² and 67 atoms; the film is strained by −3.4% and −3.4% in the plane and +2.5% along its normal", "values": {"electron_barrier_eV": 0.44, "hole_barrier_eV": 0.95, "work_of_separation_J_per_m2": 2.77, "shortest_distance_across_A": 2.42, "interface_dipole_eV": 1.83}, "standard_errors": {}, "definitions": {"electron_barrier_eV": "The substrate's conduction edge less the Fermi level.", "hole_barrier_eV": "The Fermi level less the substrate's valence edge.", "work_of_separation_J_per_m2": "The energy to part the interface into two relaxed slabs, with the film still strained.", "shortest_distance_across_A": "The shortest distance between an atom of the substrate and one of the film.", "interface_dipole_eV": "How far joining raises the film's levels against the substrate's, from where a common vacuum level puts them."}, "search": ["the learned potential PET-MAD, with D3's dispersion, relaxed 32 placings, and has a work of separation of 2.65 J/m² for this one", "AlInAs₂(001) is made neutral by a partly filled outer plane, and ends, before relaxing and in 2 cells of its face, in In, As₂ at 1.6 Å, Al₂ at 2.9 Å", "AlInAs₂'s indices are on its ordered cell's axes, and its (001) is the (100) face of its parent zincblende"], "other_endings": [], "bonding": "shortest distance across 2.42 Å (Ir–As, the film's atom first); contacts within 1.17 times their covalent radii and 0.7 Å of both atoms' shortest: Ir–As 11.7 per nm² at 2.42–2.52 Å, Ir–Al 5.8 per nm² at 2.48–2.52 Å, Ir–In 5.8 per nm² at 2.60–2.78 Å", "structure": {"cell_A": [[4.14, 4.14, 0.0], [-4.14, 4.14, 0.0], [0.0, 0.0, 48.0]], "symbols": "In As As Al Al As As In In As As Al Al As As In In As As Al Al As As In In As As Al Al As As In Ir Ir Ir Ir Ir Ir Ir Ir Ir Ir Ir Ir Ir Ir Ir Ir Ir Ir Ir Ir Ir Ir Ir Ir Ir Ir Ir Ir Ir Ir Ir Ir Ir Ir Ir", "substrate_atoms": 32, "positions_from_the_learned_potential_A": [[-0.0, 0.01, 6.68], [0.0, 5.82, 6.88], [-0.0, 2.47, 6.88], [-2.07, 6.21, 8.31], [2.07, 6.21, 8.31], [2.09, 4.14, 9.68], [-2.09, 4.14, 9.68], [0.0, 0.0, 11.28], [0.0, 4.14, 11.28], [0.0, 6.21, 12.88], [0.0, 2.07, 12.88], [2.07, 2.07, 14.23], [2.07, 6.21, 14.23], [2.07, 4.14, 15.58], [-2.07, 4.14, 15.58], [0.0, 0.0, 17.18], [0.0, 4.14, 17.18], [0.0, 6.21, 18.78], [0.0, 2.07, 18.78], [2.07, 2.07, 20.13], [2.07, 6.21, 20.13], [2.07, 4.14, 21.47], [-2.07, 4.14, 21.47], [0.0, 0.0, 23.08], [0.0, 4.14, 23.08], [-0.08, 6.21, 24.6], [0.19, 2.06, 24.72], [0.55, 2.02, 27.24], [2.1, 6.18, 25.61], [1.88, 4.32, 27.34], [-2.22, 3.89, 27.33], [-0.49, 6.08, 27.18], [-1.07, 5.9, 41.32], [-0.24, 4.25, 39.42], [-1.07, 5.9, 37.46], [-0.24, 4.25, 35.49], [-1.08, 5.9, 33.52], [-0.24, 4.24, 31.55], [-1.05, 5.95, 29.72], [1.41, 5.07, 41.32], [2.24, 3.42, 39.42], [1.41, 5.08, 37.46], [2.24, 3.42, 35.49], [1.41, 5.08, 33.52], [2.25, 3.43, 31.56], [1.46, 5.04, 29.63], [-1.9, 3.42, 41.32], [-1.07, 1.76, 39.42], [-1.9, 3.42, 37.46], [-1.07, 1.77, 35.49], [-1.9, 3.42, 33.52], [-1.07, 1.75, 31.55], [-1.92, 3.43, 29.67], [0.59, 2.59, 41.32], [-2.73, 5.07, 39.42], [0.58, 2.59, 37.46], [-2.73, 5.08, 35.49], [0.58, 2.59, 33.52], [-2.74, 5.06, 31.56], [0.56, 2.53, 29.66], [3.9, 4.24, 41.32], [0.58, 6.73, 39.42], [3.9, 4.25, 37.46], [0.58, 6.73, 35.49], [3.89, 4.25, 33.52], [0.59, 6.74, 31.56], [3.94, 4.26, 28.67]], "relaxed_positions_A": [[-0.0, 0.01, 6.68], [0.0, 5.82, 6.88], [-0.0, 2.47, 6.88], [-2.07, 6.21, 8.31], [2.07, 6.21, 8.31], [2.09, 4.14, 9.68], [-2.09, 4.14, 9.68], [0.0, 0.0, 11.28], [0.0, 4.14, 11.28], [0.0, 6.21, 12.88], [0.0, 2.07, 12.88], [2.07, 2.07, 14.23], [2.07, 6.21, 14.23], [2.07, 4.14, 15.58], [-2.07, 4.14, 15.58], [0.0, 0.0, 17.18], [0.0, 4.14, 17.18], [0.0, 6.21, 18.78], [0.0, 2.07, 18.78], [2.07, 2.07, 20.13], [2.07, 6.21, 20.13], [2.07, 4.14, 21.47], [-2.07, 4.14, 21.47], [0.0, 0.0, 23.08], [0.0, 4.14, 23.08], [-0.12, 6.21, 24.59], [0.18, 2.07, 24.71], [0.61, 2.05, 27.24], [2.08, 6.17, 25.58], [1.9, 4.32, 27.3], [-2.25, 3.9, 27.3], [-0.49, 6.06, 27.2], [-1.06, 5.89, 41.33], [-0.24, 4.24, 39.43], [-1.07, 5.89, 37.47], [-0.24, 4.24, 35.5], [-1.07, 5.9, 33.53], [-0.23, 4.24, 31.55], [-1.05, 5.95, 29.73], [1.42, 5.06, 41.33], [2.25, 3.41, 39.43], [1.42, 5.07, 37.47], [2.25, 3.41, 35.5], [1.41, 5.07, 33.53], [2.25, 3.43, 31.56], [1.46, 5.05, 29.62], [-1.89, 3.41, 41.33], [-1.06, 1.75, 39.43], [-1.89, 3.41, 37.47], [-1.07, 1.76, 35.5], [-1.89, 3.41, 33.53], [-1.07, 1.74, 31.56], [-1.91, 3.42, 29.65], [0.59, 2.58, 41.33], [-2.72, 5.06, 39.43], [0.59, 2.58, 37.47], [-2.72, 5.07, 35.5], [0.59, 2.58, 33.52], [-2.73, 5.05, 31.56], [0.57, 2.53, 29.68], [3.91, 4.24, 41.33], [0.59, 6.72, 39.43], [3.9, 4.24, 37.47], [0.59, 6.72, 35.5], [3.9, 4.24, 33.53], [0.6, 6.73, 31.56], [3.94, 4.27, 28.65]], "largest_force_eV_per_A": 0.014}, "notes_on_the_results": {"known_limit": "Against measurements of liquid metals on crystals with a gap, this method's works of separation did worse than predicting no change. They are those of ideal, clean faces, and can be many times the measured ones, above all on diamond, SiC and nitrides. ", "warnings": ["AlInAs₂'s bare levels, and so the dipole, are those of its partly filled plane, and may be far from a real surface's. So may the line-up, where the crystals hardly bond.", "The joined cell has rearranged, moving an atom of In in AlInAs₂ by 2.7 Å, and another search could end elsewhere.", "The crystals have begun to react or mix, and the values include that. These atoms have lost at least half of their shortest bonds to their own crystal, and are bonded to the other: 1 Ir of Ir (from Ir to As).", "Alone, the slab of AlInAs₂ has rearranged, moving an atom of In by 1.2 Å. Its bare levels are that slab's, and the work is measured against it."]}, "run_times": ["structure search with the learned potential PET-MAD and D3 (67 atoms): 205 s on 16 vCPUs (AMD EPYC).", "r²SCAN+rVV10 potentials and edges of a bulk crystal in our DFT code (4 atoms): 4 s on 16 vCPUs (AMD EPYC).", "HSE06 band edges of a bulk crystal in our DFT code (4 atoms): 7 s on 16 vCPUs (AMD EPYC).", "r²SCAN+rVV10 relaxation of a slab in our DFT code, 3 runs (32 to 67 atoms): 25 to 283 s each on 16 vCPUs (AMD EPYC, Intel Xeon).", "r²SCAN+rVV10 single point of a slab in our DFT code, 3 runs (32 to 67 atoms): 35 to 179 s each on 16 vCPUs (AMD EPYC, Intel Xeon)."]}